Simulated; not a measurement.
{"formula": "NbPt6Cu", "space_group": "P4/mmm", "property": "plasma frequency and Fermi velocity", "method": {"name": "r²SCAN", "program": "The DFT code and BoltzTraP2 26.3.1", "known_error": "In our tests on 28 metals, its plasma frequencies missed the measured ones by 13% in the median and were mostly too high, most of all in the magnets Fe and FeSn, at 1.7 and 2.6 times the measured."}, "notes": ["BoltzTraP2 interpolated the bands from 168 irreducible k-points. The sums over the Fermi surface are at 300 K, without spin–orbit coupling. The plasma frequency is Drude's, unscreened. All electrons are taken to have one mean free path λ, which isn't calculated. Correlations that make electrons heavier are left out."], "structure": {"cell": {"a": 3.943, "c": 7.729}, "sites": [["Nb", "1a", 0, 0, 0], ["Pt", "1c", 0.5, 0.5, 0], ["Pt", "1d", 0.5, 0.5, 0.5], ["Pt", "4i", 0, 0.5, 0.2508], ["Cu", "1b", 0, 0, 0.5]], "relaxed_in": "r²SCAN", "starting_structure": "a guess, made by putting other elements into another crystal's structure, and relaxing or resizing it with learned potentials"}, "values": {"plasma_frequency_eV": 4.18, "rms_fermi_velocity_1e5_m_per_s": 3.46, "resistivity_times_mean_free_path_1e-16_ohm_m2": 10.8, "lowest_plasma_frequency_eV": 3.66, "highest_plasma_frequency_eV": 4.41, "resistivity_times_mean_free_path_along_best_axis_1e-16_ohm_m2": 9.91, "resistivity_times_mean_free_path_along_worst_axis_1e-16_ohm_m2": 13.1}, "ground_state": {"method": "r²SCAN", "program": "dft", "energy_above_hull_meV_per_atom": 0, "magnetic_order": "none"}, "notes_on_the_results": {"notes": ["The plasma frequency is 4.41 eV in the ab plane and 3.66 along c, with a root mean square of 4.18. On their own k-mesh, these sums have 0.84 states per eV and atom at the Fermi level.", "The resistivity times λ is 9.91 × 10⁻¹⁶ Ω m² in the ab plane and 13.1 along c, with a harmonic mean of 10.8."]}, "run_times": {"this_property": ["r²SCAN single point with band energies, 2 runs (8 atoms, 384 k-points): 12 s (bands at 72 k-points) and 22 s (bands at 168 k-points) on 4 vCPUs (AMD EPYC).", "r²SCAN single point with band energies (8 atoms, 384 k-points, bands at 320 k-points): 12 s on 16 vCPUs (AMD EPYC).", "BoltzTraP2, band interpolation and Boltzmann transport, 2 runs (8 atoms): 6 s (9 bands, 72 irreducible k-points) and 6 s (8 bands, 168 irreducible k-points) on 4 vCPUs (AMD EPYC).", "Together these used 6.3 vCPU-minutes."]}}